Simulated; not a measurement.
{"formula": "Sr2Ni6B", "space_group": "Fm-3m", "property": "Bader charges", "method": {"name": "r²SCAN, with Bader's analysis of the density", "program": "our DFT code", "known_error": "In our tests on over 100 crystals, our DFT code's and VASP's mean charges of an element differed by 0.01 e in the median, and by about 0.3 e at most, in perchlorates, where our DFT code's match a calculation with all the electrons."}, "notes": ["A Bader charge is not an oxidation state: in a salt it's usually smaller, and in an alloy it also counts how the atoms share the space.", "Our own script averages the atoms' charges, and gives any maximum of the density on a bond between two like atoms of a non-metal or metalloid to those atoms.", "Electrons between the atoms, as in an electride, count as an atom's unless the density has a maximum there."], "values": {"mean_charges_e": {"Sr": 1.14, "Ni": -0.3, "B": -0.51}, "mean_basin_volumes_Å3": {"Sr": 14.7, "Ni": 14.4, "B": 9.3}}, "structure": {"cell": {"a": 7.937}, "sites": [["Sr", "8c", 0.25, 0.25, 0.25], ["Ni", "24e", 0.2597, 0, 0], ["B", "4a", 0, 0, 0]], "relaxed_in": "r²SCAN", "starting_structure": "a guess, made by putting other elements into a known structure and scaling its cell"}, "ground_state": {"method": "r²SCAN", "program": "our DFT code", "energy_above_hull_meV_per_atom": 297, "magnetic_order": "none"}, "run_times": {"this_property": ["Our DFT code, r²SCAN single point with Bader charges (9 atoms, 9×9×9 k-mesh): 18 s on 4 vCPUs (AMD EPYC)."]}}